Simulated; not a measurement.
{"formula": "Sr2CmOsO6", "space_group": "P2_1/c", "property": "orbital make-up of the electronic states", "method": {"name": "r²SCAN, with Löwdin's projections of the states", "program": "our DFT code", "known_error": "In our tests on 61 crystals, our DFT code and VASP agreed within 0.05 eV on a centre and 1 point on a share nine times in ten, but another choice of orbitals often changes a share by 10 to 60% of itself, and typically moves a centre by 0.1 eV, or by 0.3 for an early metal's d and 0.7 for a metal's p."}, "notes": ["Our DFT code projects the states on free atoms' orbitals, made orthogonal by Löwdin's method, and our own script averages over energy, so counts and shares are approximate.", "A shell's centre is the mean energy of the middle 80% of its filled states, over all its element's atoms, and its marks are the means around their 10% and 90% points. Its count includes its share of the bonds, so a formally empty shell has one too.", "What a shell has below the lowest energy that is counted, as in the 2s bands of N, O and F, is left out, so its count can be short.", "Energies are from the valence-band top, and states are counted down to −12 eV. A shell may have gaps between its marks, so its centre is a mean and needn't be a level. Weight in a distant band can pull a mark far out, and the centre too.", "In reality the 5f states of Cm are much changed by spin–orbit coupling and by correlation, which are left out, so their figures are only a rough guide.", "The shares of the highest filled and the lowest empty state are means over any states that are degenerate with them. Those within 0.3 eV can differ, since a flatter band nearby can outweigh that state.", "The rest of the states lies in shells that aren't named, such as most elements' outer s, or in no orbital, as between the atoms. Most metals' empty p shells aren't projected on, so their neighbours' counts and shares take in part of that weight.", "The empty d shell of Sr is projected on for the shares, and not for the counts.", "The d shells of Sr and Cm are wide enough to take in part of the neighbours' states, so their weight in the filled states can be too high.", "These states are calculated without spin–orbit coupling, which would split Os 5d.", "The remaining notes are on the crystal's structure and ground state.", "Nearly all the compounds of Cm from which the hull is built are copies of like elements' compounds, so a missing competing phase is likelier than usual.", "The magnetic orders were compared without spin–orbit coupling, which is strong on Os, and can change which is lowest.", "r²SCAN can choose the wrong magnetic order, or give one to a crystal that really has none."], "caution": "The crystal's structure or ground state is in some doubt; see the notes after the results.", "structure": {"cell": {"a": 5.826, "b": 5.917, "c": 10.085, "beta": 124.8}, "sites": [["Sr", "4e", 0.2612, 0.0415, 0.7507], ["Cm", "2a", 0, 0, 0], ["Os", "2d", 0.5, 0, 0.5], ["O", "4e", 0.1867, 0.0247, 0.2704], ["O", "4e", 0.2728, 0.692, 0.0431], ["O", "4e", 0.3583, 0.2285, 0.0459]], "relaxed_in": "r²SCAN", "starting_structure": "a guess, made by putting other elements into another crystal's structure, with its cell estimated from like compounds, by learned potentials and a fit to DFT's volumes"}, "values": {"filled_shells": {"Cm 6d": {"electrons_per_atom": 1.3, "centre_eV": -4.02, "lower_mark_eV": -6.2, "upper_mark_eV": -1.9}, "Cm 5f": {"electrons_per_atom": 7.1, "centre_eV": -1.45, "lower_mark_eV": -3.1, "upper_mark_eV": -0.7}, "Os 5d": {"electrons_per_atom": 5.3, "centre_eV": -4.34, "lower_mark_eV": -6.3, "upper_mark_eV": -0.3}, "O 2p": {"electrons_per_atom": 5.0, "centre_eV": -3.56, "lower_mark_eV": -6.0, "upper_mark_eV": -1.6}}, "shares_within_0.3_eV_of_the_valence_band_top_percent": {"Os 5d": 48, "O 2p": 45, "Sr 4d": 3, "Cm 5f": 1, "Cm 6d": 1, "the rest": 2}, "shares_within_0.3_eV_of_the_conduction_band_bottom_percent": {"Os 5d": 66, "O 2p": 14, "Cm 6d": 14, "Sr 4d": 3, "Cm 5f": 1, "the rest": 2}, "shares_of_the_highest_filled_state_percent": {"O 2p": 49, "Os 5d": 47, "Sr 4d": 2, "Cm 6d": 1, "the rest": 1}, "shares_of_the_lowest_empty_state_percent": {"Os 5d": 69, "Cm 6d": 16, "O 2p": 10, "Sr 4d": 4, "the rest": 2}, "other_spins_edge_below_the_valence_band_top_eV": 0.44, "other_spins_edge_above_the_conduction_band_bottom_eV": 2.5, "top_and_bottom_have_opposite_spins": true}, "ground_state": {"method": "r²SCAN", "program": "our DFT code", "energy_above_hull_meV_per_atom": 0, "magnetic_order": "ferrimagnetic"}, "notes_on_the_results": {"notes": ["The remaining notes are on the crystal's structure and ground state.", "Without a U, the gap in r²SCAN of a compound with moments on an open d shell can be several times too narrow."]}, "run_times": {"this_property": ["Our DFT code, r²SCAN single point with density of states, 2 runs (20 atoms, 100 k-points, 700-point k-mesh for the density of states, spin-polarised): 2.9 to 3.2 min each on 16 vCPUs (Intel Xeon).", "Of these, the runs added for the analysis of the shells (methods run: r²SCAN) used 51 vCPU-minutes.", "Of these, the runs added for the analysis of the band edges (methods run: r²SCAN) used 46 vCPU-minutes.", "A calculation may also rest on runs that weren't added for it."]}}